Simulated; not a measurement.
{"property": "nucleation of a metal on a surface: a small cluster, flat against heaped", "metal": "Zn", "atoms": 5, "substrate": "monolayer WS₂", "series": ["Zn clusters on monolayer WS₂, by the number of atoms", "Clusters of 5 atoms on monolayer WS₂, by the metal", "Clusters of 5 Zn atoms, by the substrate"], "slab": "It's one free-standing layer. Its cell has 48 atoms.", "method": "Plane-wave PAW DFT, with a dipole correction, a 2×2 k-mesh and 0.03 eV of Gaussian smearing, from which the energies are extrapolated to none. r²SCAN+rVV10 (cutoff 450 eV) chose the structures. PBEsol (420 eV) and rev-vdW-DF2 (420 eV) relaxed those again wherever they give a value, with no wider search. Each of these has its own lattice constant. In the DFT code each final energy had a search for lower electronic states with collinear spins, which doesn't try every magnetic order. There is no spin–orbit, zero-point or thermal term, and no vibrations were calculated. The free atom is in each method's lowest state, which needn't be the real atom's.", "search": "The learned potentials PET-MAD-S v1.6.0 and PET-OMat-S v1.0.0 (with D3) and a third one relaxed 470 random, grown and altered starts, and any that split or came within 4.3 Å of its periodic image was dropped. r²SCAN+rVV10 at 450 eV on a 1×1 k-mesh shifted off Γ began to relax 21 of their low structures, and went on with 8, of which 4 had the full settings. A potential also chose some of the relaxations' steps, but every structure here ends on DFT's own forces (at most 0.06 eV/Å, or 0.08 in the other relaxed methods).", "definitions": "A cluster is heaped if an atom sits on top of others, or stands over 1.2 Å above one and clearly further from the slab, so an upright one counts. Any other is called flat, and can be tilted, puckered or even three-dimensional. Either may be a saddle. One under which a bond of the slab has parted counts apart, as reacted. Reactions, alloying and defects weren't searched for. But for their difference, the energies are of the lower of flat and heaped, and a positive binding is a gain.", "known_errors": "This method missed our own marks against measurements. In r²SCAN+rVV10, dimers' binding on metals had a median error of 47% (0.09 eV; always guessing the measured median gives 34%), too strong in 6 of 14, with the right sign in 10 of 11 changes over 0.1 eV. Lone atoms' binding, nearly all on metals, had a median error of 26% (0.53 eV; always guessing the measured median gives 15%), too strong in 21 of 26, with the right sign in 48 of 62 changes over 0.1 eV. Whether the flat cluster of six is the lower gave the observed wetting in 50 of 59 pairs, and wrongly said 'wets' in 9 and 'does not wet' in 0, while guessing that metals alone are wetted gets 50. No nitride, silica or passivated face was among these. A search of twice the effort from another seed, on 25 random pairs of this sort, ended over 0.1 eV lower for 8 of 129 structures and as much higher for 1 (by at most 1.2 eV, or 11% of that one's binding against free atoms). It found 6 forms that the first hadn't, and missed 3. With a denser mesh (and a metal one layer thicker) or a wider sheet, the binding per atom of 12 clusters of four against free atoms moved by at most 0.09 eV (2%). Heaped less flat moved by at most 0.11 eV (10% of its mean size), but for one case whose new search missed the lowest heap, by 2.0 eV.", "doubts": ["Some of these results are doubtful; see the notes after them."], "energies_eV": {"heaped less flat, for the whole cluster (positive if flat is lower)": {"r²SCAN+rVV10": 0.03, "PBEsol": 0.05, "rev-vdW-DF2": 0.03}, "binding per atom, against lone adatoms": {"r²SCAN+rVV10": 0.34, "PBEsol": 0.36, "rev-vdW-DF2": 0.15}, "binding of the last atom, against a lone adatom": {"r²SCAN+rVV10": 0.39, "PBEsol": 0.42, "rev-vdW-DF2": 0.17}, "energy per atom over the bulk metal": {"r²SCAN+rVV10": 1.18, "PBEsol": 1.1, "rev-vdW-DF2": 0.8}, "binding per atom, against free atoms": {"r²SCAN+rVV10": 0.51, "PBEsol": 0.48, "rev-vdW-DF2": 0.3}, "binding against two clusters, of 3 and 2 atoms": {"r²SCAN+rVV10": 0.71, "PBEsol": 0.7, "rev-vdW-DF2": 0.33}}, "agreement_on_the_sign": {"heaped less flat, for the whole cluster (positive if flat is lower)": "too close to tell, as a value is within 0.05 eV of zero", "binding per atom, against lone adatoms": "all 3 methods agree"}, "structures_in_r²SCAN+rVV10": {"surface_cell_ang": [[12.68, 0.0], [6.34, 10.98]], "flat": {"shape": "planar", "raised_atoms": 0, "distances_between_neighbours_ang": [2.54, 2.55, 2.6, 2.6, 2.73, 2.91, 2.94], "each_atom's_nearest_in_the_slab_ang": ["S 2.99, S 3.12, S 3.34", "S 2.99", "S 3.02, S 3.14, S 3.15", "S 2.98, S 3.15, S 3.35", "S 2.99, S 3.43"], "heights_over_the_clean_slab's_highest_atom_but_H_ang": [2.55, 2.74, 2.5, 2.56, 2.72], "largest_move_of_a_slab_atom_but_H_ang": 0.02, "bader_charge_e": 0.48, "atoms'_Hirshfeld_moments_muB": [0.0, 0.0, 0.0, 0.0, 0.0], "moment_of_the_cell_muB": 0.0, "highest_filled_and_lowest_empty_level_on_the_mesh_from_the_vacuum_eV": [-4.68, -3.64], "binding_within_the_cluster_lifted_off_and_frozen_eV": 1.0, "binding_of_that_frozen_cluster_to_the_slab_eV": 1.53, "distance_to_its_periodic_image_ang": 7.6, "atoms_from_its_middle_ang": ["Zn -1.36 -1.43 -0.07", "Zn -2.56 0.80 0.12", "Zn 0.00 1.18 -0.11", "Zn 1.36 -1.39 -0.05", "Zn 2.56 0.85 0.11"], "nearest_slab_atoms_ang": ["S 1.57 0.11 -2.62", "S -1.59 0.11 -2.62", "S -0.01 2.86 -2.62", "S -0.01 -2.62 -2.61", "S -3.17 -2.63 -2.61", "S 3.15 -2.63 -2.61", "S 3.15 2.86 -2.60", "S -3.17 2.86 -2.60"]}, "heaped": {"shape": "three-dimensional", "raised_atoms": 1, "distances_between_neighbours_ang": [2.55, 2.59, 2.59, 2.59, 2.6, 2.61, 2.61], "each_atom's_nearest_in_the_slab_ang": ["S 3.45", "S 5.21", "S 3.36", "S 3.40", "S 3.12, S 3.15, S 3.16"], "heights_over_the_clean_slab's_highest_atom_but_H_ang": [3.25, 5.16, 2.94, 2.96, 2.56], "largest_move_of_a_slab_atom_but_H_ang": 0.01, "bader_charge_e": 0.27, "atoms'_Hirshfeld_moments_muB": [0.0, 0.0, 0.0, 0.0, 0.0], "moment_of_the_cell_muB": 0.0, "highest_filled_and_lowest_empty_level_on_the_mesh_from_the_vacuum_eV": [-5.03, -3.77], "binding_within_the_cluster_lifted_off_and_frozen_eV": 1.75, "binding_of_that_frozen_cluster_to_the_slab_eV": 0.76, "distance_to_its_periodic_image_ang": 8.0, "atoms_from_its_middle_ang": ["Zn 0.63 -0.40 -0.12", "Zn -0.86 0.50 1.79", "Zn -1.95 -0.31 -0.44", "Zn -0.61 1.86 -0.42", "Zn 2.78 -1.65 -0.81"], "nearest_slab_atoms_ang": ["S 1.24 -2.57 -3.37", "S 2.83 0.18 -3.37", "S 4.41 -2.57 -3.37", "S -3.51 0.17 -3.37", "S -0.34 0.18 -3.38", "S -1.92 2.93 -3.37"]}}, "lone_adatom": {"binding_against_the_free_atom_eV": {"r²SCAN+rVV10": 0.17, "PBEsol": 0.12, "rev-vdW-DF2": 0.15}, "in_r²SCAN+rVV10": {"each_atom's_nearest_in_the_slab_ang": ["S 3.51"], "heights_over_the_clean_slab's_highest_atom_but_H_ang": [2.99], "largest_move_of_a_slab_atom_but_H_ang": 0.0, "bader_charge_e": 0.05, "atoms'_Hirshfeld_moments_muB": [0.0], "moment_of_the_cell_muB": 0.0, "highest_filled_and_lowest_empty_level_on_the_mesh_from_the_vacuum_eV": [-5.83, -3.73]}}, "free_atom's_unpaired_electrons": {"r²SCAN+rVV10": 0.0, "PBEsol": 0.0, "rev-vdW-DF2": 0.0, "HSE06+D3(BJ)": 0.0}, "bulk_metal_cohesive_energy_eV": {"r²SCAN+rVV10": 1.69, "PBEsol": 1.58, "rev-vdW-DF2": 1.1}, "clean_slab_in_r²SCAN+rVV10": {"band_edges_from_the_vacuum_on_a_3x3_mesh_through_Gamma_eV": [-5.95, -3.98]}, "other_runs": "Those of the lone adatom, the clean slab and the other references are in this pair's record of two atoms, and each smaller cluster's in its own.", "notes_on_the_results": {"doubts": ["With 5 Zn a learned potential gave a lower structure that came too near its periodic image, such as an endless chain, so a larger cell may hold a lower and longer shape.", "The program questioned the state or energy of the flat cluster of 4 in HSE06+D3(BJ) (dispersion_reference_change)."]}, "run_times": ["relaxations with a learned potential, and not DFT, 5 runs (53 atoms): 1 to 6 s each on one shared H100.", "search for a cluster's structures on the learned potential PET-MAD-S v1.6.0 (53 atoms): 476 s on 8 vCPUs (AMD EPYC).", "search for a cluster's structures on the learned potential PET-OMat-S v1.0.0 (53 atoms): 222 s on 8 vCPUs (AMD EPYC).", "r²SCAN+rVV10 points of a first look at a cluster, in the DFT code, 9 runs (53 atoms): 55 to 151 s each on 8 vCPUs (AMD EPYC, AMD EPYC 9755, Intel Xeon).", "r²SCAN+rVV10 points of a first look at a cluster (first steps chosen on PET-MAD-S v1.6.0, corrected to them), in the DFT code, 4 runs (53 atoms): 83 to 444 s each on 8 vCPUs (AMD EPYC, AMD EPYC 9755, Intel Xeon).", "r²SCAN+rVV10 points of a first look at a cluster (first steps chosen on PET-OMat-S v1.0.0, corrected to them), in the DFT code, 8 runs (53 atoms): 71 to 154 s each on 8 vCPUs (AMD EPYC, AMD EPYC 9755, Intel Xeon).", "r²SCAN+rVV10 points that relax a cluster, in the DFT code, 7 runs (53 atoms): 41 to 139 s each on 8 vCPUs (AMD EPYC, Intel Xeon).", "r²SCAN+rVV10 points that relax a cluster (first steps chosen on PET-OMat-S v1.0.0, corrected to them), in the DFT code (53 atoms): 35 s on 8 vCPUs (AMD EPYC).", "r²SCAN+rVV10 points that relax a cluster, with the search for lower states, in the DFT code, 3 runs (53 atoms): 205 to 408 s each on 16 vCPUs (AMD EPYC, Intel Xeon).", "r²SCAN+rVV10 points that relax a cluster, with the search for lower states (first steps chosen on PET-OMat-S v1.0.0, corrected to them), in the DFT code (53 atoms): 237 s on 16 vCPUs (AMD EPYC).", "PBEsol points that relax a cluster, with the search for lower states, in the DFT code, 2 runs (53 atoms): 71 to 124 s each on 16 vCPUs (AMD EPYC, Intel Xeon).", "rev-vdW-DF2 points that relax a cluster, with the search for lower states, in the DFT code, 2 runs (53 atoms): 93 to 183 s each on 16 vCPUs (AMD EPYC).", "r²SCAN+rVV10 single points of a cluster lifted off its slab, with the search for lower states, in the DFT code, 2 runs (5 atoms): 39 to 93 s each on 8 vCPUs (AMD EPYC, Intel Xeon)."]}